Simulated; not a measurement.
{"formula": "Ta6AlSi", "space_group": "Pm-3", "property": "plasma frequency and Fermi velocity", "method": {"name": "r²SCAN", "program": "The DFT code and BoltzTraP2 26.3.1", "known_error": "In our tests on 28 metals, its plasma frequencies missed the measured ones by 13% in the median and were mostly too high, most of all in the magnets Fe and FeSn, at 1.7 and 2.6 times the measured."}, "notes": ["BoltzTraP2 interpolated the bands from 589 irreducible k-points. The sums over the Fermi surface are at 300 K, without spin–orbit coupling. The plasma frequency is Drude's, unscreened. All electrons are taken to have one mean free path λ, which isn't calculated. Correlations that make electrons heavier are left out."], "values": {"plasma_frequency_eV": 4.32, "rms_fermi_velocity_1e5_m_per_s": 3.09, "resistivity_times_mean_free_path_1e-16_ohm_m2": 8.64}, "structure": {"cell": {"a": 5.14}, "sites": [["Ta", "6f", 0.2514, 0, 0.5], ["Al", "1a", 0, 0, 0], ["Si", "1b", 0.5, 0.5, 0.5]], "relaxed_in": "r²SCAN", "starting_structure": "a guess, made by putting other elements into a structure that a learned potential had relaxed, and scaling its cell"}, "ground_state": {"method": "r²SCAN", "program": "dft", "energy_above_hull_meV_per_atom": 132, "magnetic_order": "none"}, "notes_on_the_results": {"notes": ["On their own k-mesh, these sums have 1.27 states per eV and atom at the Fermi level."]}, "run_times": {"this_property": ["r²SCAN single point with band energies, 2 runs (8 atoms, 432 k-points): 10 s (bands at 45 k-points) and 12 s (bands at 90 k-points) on 4 vCPUs (AMD EPYC).", "r²SCAN single point with band energies, 5 runs (8 atoms, 432 k-points): from 9 s (bands at 238 k-points) to 12 s (bands at 589 k-points) on 16 vCPUs (AMD EPYC), summing to 53 s.", "BoltzTraP2, band interpolation and Boltzmann transport, 4 runs (8 atoms): from 5 s (8 bands, 45 irreducible k-points) to 10 s (10 bands, 589 irreducible k-points) on 4 vCPUs (AMD EPYC), summing to 27 s.", "Together these used 17 vCPU-minutes."]}}